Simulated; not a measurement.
{"material": "R-3 La₄Ti₃O₁₂(0001) on Pnma NdBO₃(011)", "family": "junctions of semiconductors and insulators", "design": {"substrate": "NdBO3", "film": "La4Ti3O12", "fit": 1}, "method": "One abrupt interface between two stoichiometric slabs in vacuum, at 0 K, with the film strained to the substrate. Indices are on the axes of each space group's standard setting. Each crystal was relaxed beforehand in r²SCAN+rVV10 in VASP. The learned potential PET-MAD ranked its faces and endings, and with D3 chose the arrangement, and but for magnetic metals and some other magnets set the film's thinning and inner displacements and each slab's far face, which DFT holds as they are. r²SCAN+rVV10 in our DFT code (PAW, 480 eV, dipole correction) relaxed up to 6 Å on each side of the interface, and the same atoms of each slab alone, for up to three pairs of endings. The values are those of the pair with the highest work of separation less the cost of its two cuts, which is the potential's less what the bare slabs gain in DFT. Band edges are those of the unstrained bulk crystals in HSE06, plus any spin–orbit shift from r²SCAN in VASP, lined up by the atoms' potentials in each slab's middle, and followed to the interface along any field there.", "check_against_measurements": {"summary": "The valence offsets were compared with published measurements on 103 pairs, whatever face was measured, and the conduction offsets on 40, many of them derived from measured gaps. They were 0.91 and 0.93 eV off (root mean square). Half of the valence offsets were within 0.38 eV, but 19 missed by over 1 eV, and the worst by 3.9 eV. Sorted afterwards, those with a face that is said to be made neutral by a partly filled plane, or with a warning of a field, did no better than predicting no change, and those with a gap of over 6 eV were about 1.2 eV off. The work and the dipole are unchecked. About a fifth of the library was added after this comparison: most of its magnets, ordered alloys and semimetals, every crystal of over 24 atoms, and those with Pr, Nd or a noble gas.", "properties": {"valence offset": {"bar": "missed, with a mean error in a change of 0.92 eV, against a bar of 0.35 and 1.76 for predicting no change", "least_change_taken_as_resolved": "0.95 eV"}, "conduction offset": {"bar": "missed, with a mean error in a change of 0.70 eV, against a bar of 0.35 and 1.42 for predicting no change", "least_change_taken_as_resolved": "0.95 eV"}}}, "known_limit": "Our DFT code often warns that a k-mesh, which is shifted off Γ, lacks the crystal's symmetry. For 107 bulk crystals with that warning, the HSE06 gaps were within 0.1 eV of VASP's. Its effect on the slabs is untested.", "warnings": ["The 4f electrons of Nd are held in the core, as for a trivalent atom, by pslibrary's PAW files with an added f projector that was set by agreement with VASP.", "In real NdBO₃, 4f levels can lie inside this gap, which may then be narrower by half an eV or more, and neither code has them.", "Nothing tests how far the two crystals would react in time, or whether this interface could be grown. Other faces, endings or oxygen contents can give very different values."], "substrate": {"formula": "NdBO3", "space_group": "Pnma", "lattice_lengths_A": [5.695, 5.04, 8.076], "face": "(011)", "cells_in_the_ending": 1, "outer_planes_before_relaxing": "Nd₂O₂, O₄ at 0.7 Å, B₄ at 1.4 Å, O₄ at 2.2 Å", "on_the_relaxed_bare_face": "each element's outermost atom lies at a depth of 0.0 Å for O, 0.2 Å for Nd and 1.3 Å for B", "hse06_gap_eV": 6.42, "r2scan_rvv10_gap_without_spin_orbit_coupling_eV": 5.26, "spin_orbit_coupling_included": true, "bare_ionisation_energy_eV": 5.77, "bare_electron_affinity_eV": -0.65}, "film": {"formula": "La4Ti3O12", "space_group": "R-3", "lattice_lengths_A": [5.55, 5.55, 26.082], "face": "(0001)", "cells_in_the_ending": 1, "outer_planes_before_relaxing": "La, O₃ at 0.3 Å, Ti at 1.1 Å, LaO₃ at 2.4 Å", "on_the_relaxed_bare_face": "each element's outermost atom lies at a depth of 0.0 Å for O, 0.0 Å for La and 0.8 Å for Ti", "note": "The lattice lengths are the unstrained crystal's, and the bare levels the strained film's.", "hse06_gap_eV": 4.5, "r2scan_rvv10_gap_without_spin_orbit_coupling_eV": 3.38, "spin_orbit_coupling_included": true, "bare_ionisation_energy_eV": 6.24, "bare_electron_affinity_eV": 1.75}, "fit": "2 cells of La₄Ti₃O₁₂(0001) on 1 of NdBO₃(011), with [1-210] along [100], in 54.2 Å² and 214 atoms; the film is strained by +2.6% and −1.0% in the plane and −0.4% along its normal", "values": {"valence_offset_eV": -0.11, "conduction_offset_eV": -2.03, "work_of_separation_J_per_m2": 1.69, "shortest_distance_across_A": 2.36, "interface_dipole_eV": 0.36, "alignment": "between types I and II, as the two valence edges are nearly level"}, "standard_errors": {}, "definitions": {"valence_offset_eV": "The film's valence edge less the substrate's.", "conduction_offset_eV": "The film's conduction edge less the substrate's.", "work_of_separation_J_per_m2": "The energy to part the interface into two relaxed slabs, with the film still strained.", "shortest_distance_across_A": "The shortest distance between an atom of the substrate and one of the film.", "interface_dipole_eV": "How far joining raises the film's levels against the substrate's, from where a common vacuum level puts them."}, "search": ["the learned potential PET-MAD, with D3's dispersion, relaxed 32 placings, and has a work of separation of 1.62 J/m² for this one", "NdBO₃ ends, before relaxing and in one cell of its face, in Nd₂O₂, O₄ at 0.7 Å, B₄ at 1.4 Å, O₄ at 2.2 Å", "La₄Ti₃O₁₂ ends, before relaxing and in one cell of its face, in La, O₃ at 0.3 Å, Ti at 1.1 Å, LaO₃ at 2.4 Å", "the potential has no spin, and was given La in place of Nd"], "other_endings": [], "bonding": "shortest distance across 2.36 Å (La–O, the film's atom first); contacts within 1.17 times their covalent radii and 0.7 Å of both atoms' shortest: La–O 7.4 per nm² at 2.36–2.62 Å, O–Nd 7.4 per nm² at 2.50–2.64 Å, La–B 1.8 per nm² at 3.00 Å", "structure": {"cell_A": [[5.695, 0.0, 0.0], [0.0, 9.519, 0.0], [0.0, 0.0, 60.48]], "symbols": "Nd Nd O O O O O O B B B B O O O O O O Nd Nd Nd Nd O O O O O O B B B B O O O O O O Nd Nd Nd Nd O O O O O O B B B B O O O O O O Nd Nd Nd Nd O O O O O O B B B B O O O O O O Nd Nd Nd Nd O O O O O O B B B B O O O O O O Nd Nd La O O O Ti La O O O Ti O O O La Ti O O O La La O O O Ti La O O O Ti O O O La Ti O O O La La O O O Ti La O O O Ti O O O La Ti O O O La La O O O Ti La O O O Ti O O O La Ti O O O La La O O O Ti La O O O Ti O O O La Ti O O O La La O O O Ti La O O O Ti O O O La Ti O O O La", "substrate_atoms": 100, "positions_from_the_learned_potential_A": [[1.45, 2.32, 7.33], [1.4, 7.08, 7.33], [0.69, 4.68, 7.2], [2.15, 9.43, 7.2], [3.36, 5.96, 7.91], [5.19, 1.2, 7.91], [3.36, 3.52, 7.94], [5.18, 8.28, 7.94], [3.35, 4.75, 8.53], [5.19, 9.51, 8.53], [2.3, 9.44, 8.56], [0.54, 4.68, 8.56], [2.3, 1.11, 9.25], [0.54, 5.87, 9.25], [2.25, 8.27, 9.29], [0.59, 3.51, 9.29], [5.14, 0.01, 9.93], [3.4, 4.77, 9.94], [4.26, 2.39, 10.06], [4.29, 7.15, 10.06], [1.49, 4.86, 11.5], [1.36, 0.1, 11.5], [0.52, 7.2, 11.67], [2.33, 2.44, 11.67], [3.42, 8.56, 12.22], [5.12, 3.8, 12.22], [3.35, 6.19, 12.3], [5.19, 1.43, 12.3], [3.33, 7.41, 12.94], [5.22, 2.65, 12.94], [2.37, 2.47, 13.04], [0.48, 7.23, 13.04], [2.34, 3.69, 13.68], [0.5, 8.45, 13.68], [2.27, 1.32, 13.77], [0.58, 6.08, 13.77], [5.19, 2.68, 14.31], [3.35, 7.44, 14.31], [4.23, 5.03, 14.42], [4.32, 0.27, 14.42], [1.47, 7.52, 15.83], [1.38, 2.76, 15.83], [0.5, 0.35, 15.95], [2.34, 5.11, 15.95], [3.42, 1.71, 16.49], [5.12, 6.47, 16.49], [3.35, 8.86, 16.58], [5.19, 4.1, 16.58], [3.33, 0.55, 17.21], [5.22, 5.31, 17.21], [2.37, 5.14, 17.32], [0.48, 0.38, 17.32], [2.34, 6.36, 17.95], [0.5, 1.6, 17.95], [2.27, 3.99, 18.04], [0.58, 8.75, 18.04], [5.19, 5.35, 18.59], [3.35, 0.59, 18.59], [4.23, 7.69, 18.7], [4.32, 2.93, 18.7], [1.47, 0.67, 20.11], [1.38, 5.43, 20.11], [0.5, 3.02, 20.22], [2.34, 7.78, 20.22], [3.42, 4.38, 20.77], [5.12, 9.14, 20.77], [3.35, 2.01, 20.85], [5.19, 6.76, 20.85], [3.33, 3.22, 21.49], [5.22, 7.98, 21.49], [2.37, 7.81, 21.6], [0.48, 3.05, 21.6], [2.34, 9.03, 22.23], [0.5, 4.27, 22.23], [2.29, 6.67, 22.33], [0.57, 1.9, 22.33], [5.19, 8.01, 22.86], [3.36, 3.25, 22.86], [4.21, 0.83, 23.02], [4.33, 5.61, 23.05], [1.46, 3.36, 24.48], [1.41, 8.04, 24.5], [0.56, 5.71, 24.57], [2.32, 0.93, 24.71], [3.44, 6.99, 25.29], [5.11, 2.18, 25.1], [3.4, 4.63, 25.28], [5.15, 9.34, 25.18], [3.45, 5.81, 25.98], [5.26, 1.01, 25.81], [2.33, 0.96, 26.08], [0.51, 5.73, 25.99], [2.28, 2.16, 26.73], [0.52, 6.95, 26.58], [2.29, 9.32, 26.82], [0.55, 4.5, 26.57], [5.34, 1.04, 27.18], [3.67, 5.78, 27.34], [4.34, 3.32, 27.22], [4.38, 8.26, 27.39], [1.33, 4.04, 53.26], [5.36, 1.29, 53.23], [2.59, 2.07, 53.28], [4.69, 4.06, 53.22], [4.18, 2.47, 52.47], [4.21, 5.65, 51.35], [2.9, 3.62, 51.17], [0.16, 2.99, 51.13], [0.96, 5.65, 51.12], [1.36, 4.08, 50.0], [5.49, 4.56, 48.94], [2.61, 5.16, 48.98], [1.73, 2.49, 48.96], [4.19, 2.5, 48.86], [4.21, 5.68, 47.68], [0.1, 2.03, 46.87], [2.99, 1.4, 46.86], [3.81, 4.05, 46.88], [1.37, 4.08, 46.57], [4.19, 2.5, 44.88], [5.47, 4.55, 44.58], [2.58, 5.17, 44.58], [1.76, 2.53, 44.57], [1.35, 0.91, 43.77], [1.37, 4.09, 42.58], [0.09, 1.99, 42.48], [2.96, 1.43, 42.46], [3.86, 4.09, 42.46], [4.21, 2.5, 41.39], [2.63, 3.01, 40.31], [5.46, 3.57, 40.32], [4.55, 0.91, 40.31], [1.35, 0.91, 40.2], [1.36, 4.09, 39.02], [0.1, 5.21, 38.21], [2.99, 4.58, 38.2], [0.96, 2.47, 38.22], [4.22, 2.49, 37.91], [4.19, 5.68, 36.22], [2.62, 2.96, 35.91], [5.43, 3.59, 35.92], [4.6, 0.94, 35.91], [1.35, 4.08, 35.11], [4.22, 2.48, 33.95], [0.1, 5.19, 33.83], [2.98, 4.6, 33.82], [1.0, 2.51, 33.8], [1.37, 0.91, 32.72], [5.55, 1.44, 31.59], [2.69, 2.01, 31.75], [4.61, 4.12, 31.65], [1.37, 4.08, 31.47], [4.21, 2.43, 30.42], [3.0, 3.55, 29.51], [5.66, 3.0, 29.37], [0.93, 5.7, 29.68], [1.41, 1.08, 28.93], [4.17, 8.8, 53.26], [2.51, 6.05, 53.23], [5.44, 6.83, 53.28], [1.84, 8.82, 53.22], [1.33, 7.23, 52.47], [1.36, 0.89, 51.35], [0.05, 8.38, 51.17], [3.01, 7.75, 51.13], [3.81, 0.89, 51.12], [4.2, 8.84, 50.0], [2.64, 9.32, 48.94], [5.46, 0.4, 48.98], [4.58, 7.25, 48.96], [1.35, 7.26, 48.86], [1.36, 0.92, 47.68], [2.94, 6.79, 46.87], [0.14, 6.16, 46.86], [0.96, 8.81, 46.88], [4.22, 8.84, 46.57], [1.34, 7.26, 44.88], [2.62, 9.31, 44.58], [5.43, 0.41, 44.58], [4.6, 7.29, 44.57], [4.2, 5.67, 43.77], [4.22, 8.85, 42.58], [2.93, 6.75, 42.48], [0.11, 6.19, 42.46], [1.01, 8.85, 42.46], [1.36, 7.26, 41.39], [5.47, 7.77, 40.31], [2.61, 8.33, 40.32], [1.71, 5.67, 40.31], [4.19, 5.67, 40.2], [4.21, 8.85, 39.02], [2.94, 0.45, 38.21], [0.14, 9.34, 38.2], [3.81, 7.23, 38.22], [1.37, 7.25, 37.91], [1.34, 0.92, 36.22], [5.47, 7.72, 35.91], [2.58, 8.35, 35.92], [1.76, 5.7, 35.91], [4.2, 8.84, 35.11], [1.37, 7.29, 33.93], [2.89, 0.41, 33.86], [0.06, 9.38, 33.76], [3.84, 7.25, 33.85], [4.21, 5.69, 32.83], [2.68, 6.15, 31.65], [5.41, 6.83, 31.69], [1.75, 8.81, 31.71], [4.21, 8.88, 31.48], [1.4, 7.33, 30.32], [0.21, 8.46, 29.44], [3.04, 7.71, 29.51], [3.74, 0.9, 29.53], [4.24, 5.64, 29.67]], "relaxed_positions_A": [[1.45, 2.32, 7.33], [1.4, 7.08, 7.33], [0.69, 4.68, 7.2], [2.15, 9.43, 7.2], [3.36, 5.96, 7.91], [5.19, 1.2, 7.91], [3.36, 3.52, 7.94], [5.18, 8.28, 7.94], [3.35, 4.75, 8.53], [5.19, 9.51, 8.53], [2.3, 9.44, 8.56], [0.54, 4.68, 8.56], [2.3, 1.11, 9.25], [0.54, 5.87, 9.25], [2.25, 8.27, 9.29], [0.59, 3.51, 9.29], [5.14, 0.01, 9.93], [3.4, 4.77, 9.94], [4.26, 2.39, 10.06], [4.29, 7.15, 10.06], [1.49, 4.86, 11.5], [1.36, 0.1, 11.5], [0.52, 7.2, 11.67], [2.33, 2.44, 11.67], [3.42, 8.56, 12.22], [5.12, 3.8, 12.22], [3.35, 6.19, 12.3], [5.19, 1.43, 12.3], [3.33, 7.41, 12.94], [5.22, 2.65, 12.94], [2.37, 2.47, 13.04], [0.48, 7.23, 13.04], [2.34, 3.69, 13.68], [0.5, 8.45, 13.68], [2.27, 1.32, 13.77], [0.58, 6.08, 13.77], [5.19, 2.68, 14.31], [3.35, 7.44, 14.31], [4.23, 5.03, 14.42], [4.32, 0.27, 14.42], [1.47, 7.52, 15.83], [1.38, 2.76, 15.83], [0.5, 0.35, 15.95], [2.34, 5.11, 15.95], [3.42, 1.71, 16.49], [5.12, 6.47, 16.49], [3.35, 8.86, 16.58], [5.19, 4.1, 16.58], [3.33, 0.55, 17.21], [5.22, 5.31, 17.21], [2.37, 5.14, 17.32], [0.48, 0.38, 17.32], [2.34, 6.36, 17.95], [0.5, 1.6, 17.95], [2.27, 3.99, 18.04], [0.58, 8.75, 18.04], [5.19, 5.35, 18.59], [3.35, 0.59, 18.59], [4.23, 7.69, 18.7], [4.32, 2.93, 18.7], [1.47, 0.67, 20.11], [1.38, 5.43, 20.11], [0.5, 3.02, 20.22], [2.34, 7.78, 20.22], [3.42, 4.38, 20.77], [5.12, 9.14, 20.77], [3.35, 2.01, 20.85], [5.19, 6.76, 20.85], [3.33, 3.22, 21.49], [5.22, 7.98, 21.49], [2.37, 7.81, 21.6], [0.48, 3.05, 21.6], [2.34, 9.03, 22.23], [0.5, 4.27, 22.23], [2.29, 6.66, 22.32], [0.57, 1.9, 22.31], [5.18, 8.01, 22.86], [3.36, 3.26, 22.86], [4.21, 0.83, 22.96], [4.34, 5.61, 22.98], [1.46, 3.38, 24.39], [1.39, 8.04, 24.41], [0.54, 5.72, 24.45], [2.35, 0.92, 24.57], [3.4, 7.02, 25.2], [5.13, 2.21, 25.01], [3.37, 4.66, 25.15], [5.18, 9.36, 25.08], [3.43, 5.83, 25.86], [5.26, 1.04, 25.71], [2.36, 0.97, 25.93], [0.5, 5.74, 25.86], [2.31, 2.19, 26.57], [0.49, 6.97, 26.45], [2.31, 9.35, 26.69], [0.54, 4.51, 26.44], [5.3, 1.06, 27.08], [3.71, 5.78, 27.21], [4.34, 3.34, 27.05], [4.37, 8.28, 27.23], [1.32, 4.06, 53.11], [5.35, 1.32, 53.07], [2.58, 2.1, 53.12], [4.68, 4.08, 53.07], [4.17, 2.49, 52.32], [4.2, 5.68, 51.19], [2.89, 3.64, 51.01], [0.15, 3.01, 50.98], [0.95, 5.68, 50.96], [1.35, 4.1, 49.84], [5.48, 4.58, 48.78], [2.6, 5.18, 48.82], [1.72, 2.51, 48.81], [4.19, 2.52, 48.7], [4.2, 5.7, 47.52], [0.09, 2.06, 46.71], [2.98, 1.43, 46.71], [3.8, 4.07, 46.72], [1.36, 4.1, 46.41], [4.18, 2.52, 44.72], [5.46, 4.57, 44.42], [2.57, 5.2, 44.42], [1.75, 2.55, 44.41], [1.34, 0.93, 43.61], [1.36, 4.11, 42.43], [0.08, 2.02, 42.32], [2.95, 1.45, 42.31], [3.85, 4.12, 42.31], [4.2, 2.52, 41.24], [2.62, 3.03, 40.15], [5.45, 3.59, 40.17], [4.55, 0.93, 40.16], [1.34, 0.93, 40.04], [1.36, 4.11, 38.86], [0.09, 5.23, 38.05], [2.98, 4.6, 38.04], [0.95, 2.49, 38.06], [4.21, 2.51, 37.75], [4.18, 5.7, 36.06], [2.61, 2.98, 35.76], [5.42, 3.61, 35.76], [4.6, 0.97, 35.75], [1.34, 4.1, 34.95], [4.22, 2.5, 33.77], [0.1, 5.2, 33.66], [2.96, 4.61, 33.65], [0.99, 2.51, 33.65], [1.37, 0.94, 32.55], [5.55, 1.47, 31.41], [2.66, 2.04, 31.59], [4.59, 4.13, 31.49], [1.36, 4.11, 31.33], [4.2, 2.46, 30.23], [3.0, 3.55, 29.31], [5.63, 3.02, 29.17], [0.93, 5.71, 29.55], [1.41, 1.11, 28.77], [4.17, 8.82, 53.11], [2.51, 6.08, 53.07], [5.43, 6.86, 53.12], [1.83, 8.84, 53.07], [1.33, 7.25, 52.32], [1.35, 0.92, 51.19], [0.05, 8.4, 51.01], [3.0, 7.77, 50.98], [3.8, 0.92, 50.96], [4.2, 8.86, 49.84], [2.63, 9.34, 48.78], [5.45, 0.42, 48.82], [4.57, 7.27, 48.81], [1.34, 7.28, 48.7], [1.36, 0.94, 47.52], [2.94, 6.82, 46.71], [0.13, 6.19, 46.71], [0.95, 8.83, 46.72], [4.21, 8.86, 46.41], [1.34, 7.28, 44.72], [2.61, 9.33, 44.42], [5.42, 0.44, 44.42], [4.6, 7.31, 44.41], [4.19, 5.69, 43.61], [4.21, 8.87, 42.43], [2.92, 6.77, 42.32], [0.1, 6.21, 42.31], [1.0, 8.88, 42.31], [1.35, 7.28, 41.24], [5.47, 7.79, 40.15], [2.6, 8.35, 40.17], [1.7, 5.69, 40.16], [4.19, 5.69, 40.04], [4.2, 8.87, 38.86], [2.94, 0.47, 38.05], [0.13, 9.36, 38.04], [3.8, 7.25, 38.06], [1.36, 7.27, 37.75], [1.34, 0.94, 36.06], [5.46, 7.74, 35.76], [2.57, 8.37, 35.76], [1.75, 5.73, 35.75], [4.19, 8.86, 34.95], [1.36, 7.31, 33.75], [2.9, 0.41, 33.67], [0.06, 9.39, 33.6], [3.84, 7.25, 33.71], [4.21, 5.71, 32.66], [2.68, 6.19, 31.49], [5.4, 6.85, 31.54], [1.73, 8.85, 31.5], [4.2, 8.91, 31.32], [1.39, 7.36, 30.12], [0.18, 8.44, 29.23], [3.03, 7.73, 29.31], [3.72, 0.9, 29.4], [4.24, 5.66, 29.51]], "largest_force_eV_per_A": 0.045}, "run_times": ["structure search with the learned potential PET-MAD and D3 (214 atoms): 567 s on 16 vCPUs (AMD EPYC).", "r²SCAN+rVV10 potentials and edges of a bulk crystal in our DFT code, 2 runs (19 to 20 atoms): 8 to 11 s each on 16 vCPUs (AMD EPYC, Intel Xeon).", "HSE06 band edges of a bulk crystal in our DFT code (20 atoms): 146 s on 16 vCPUs (AMD EPYC).", "HSE06 band edges of a bulk crystal in our DFT code (19 atoms): 15 s on 60 vCPUs (AMD EPYC).", "r²SCAN+rVV10 relaxation of a slab in our DFT code, 3 runs (100 to 214 atoms): 125 to 989 s each on 16 vCPUs (Intel Xeon).", "r²SCAN+rVV10 single point of a slab in our DFT code, 3 runs (100 to 214 atoms): 39 to 226 s each on 16 vCPUs (Intel Xeon)."]}